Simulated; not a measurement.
{"film": "amorphous In–Ga–Zn oxide (In:Ga:Zn = 5:1:6)", "defect": "one added Cl", "method": "Plane-wave PAW DFT in our DFT code, at the one k-point (¼, ¼, ¼) and at the film's own fixed lattice. r²SCAN found the structures, with the middle of a smooth cutoff at 330 eV in the searches and then at 540 eV. HSE06, DD-PBE0 and HISS are single points at those structures, at 510 eV. DD-PBE0 has 1/ε∞ = 0.256 of exact exchange, by the film's calculated ε∞, and HISS is a double range-separated hybrid. An even number of electrons was relaxed without spin, and then tested for a lower magnetic state in r²SCAN, but not in the hybrids. \"HSE06, relaxed\" is no single point, but has each structure converged again in HSE06. At each charge DFT relaxed starting structures about the site. Where a first round of those gave a form of the wanted sort, with an even number of electrons, a learned potential proposed more. The lowest form of that sort was taken, which needn't be the lowest in the cell. Where hops were searched, it then settled, step by step, into any lower minimum that it reaches with its charge kept, either over less than 0.2 eV or, if that minimum is no hop away, by a way no higher than its lowest hop. The film wasn't annealed about it. Only the ion Cl⁻ was searched, between the film's atoms or in the place of an O that it pushes out. The first starts lay within about 3.5 Å of the chosen O, and were followed wherever they relaxed to. A hop moves the defect by over 1.5 Å, or changes which anions are bonded to each other. It keeps its charge all the way, and in r²SCAN has a barrier back of at least 0.15 eV. Ways on which the charge leaves for a band weren't aimed at, and don't count. A move of under 2.5 Å counts only if the ion both loses a metal and gains one. Changing places with an O was hardly searched. A hop may only cross the void that it's in, and leaving that can take several times as much, so the lowest doesn't show how mobile it is. A hop's barrier is r²SCAN's highest saddle over the start, with no zero-point energy or correction for images. Where it has several, those within 0.1 eV of that one were tested too, and some lower ones, as where its prefactor is large. Its rate adds the waiting time over any of them that lengthens the wait by a quarter or more in some method. An untested one may still be the slowest. A rate is along that one way, and counts no time in any minimum but the start. A hop's end may fall further. A single hop may be undone, so these aren't the activation energies of diffusion. Rates are from harmonic transition-state theory with quantum modes and no thermal expansion, times Skodje and Truhlar's tunnelling factor for a parabolic barrier. A prefactor is one saddle's rate divided by exp(−barrier/kT), so it includes the zero-point energy, which the barrier leaves out. Every method's rate has r²SCAN's prefactor, in which any other mode within 15 cm⁻¹ of zero counts as 15. A hop is a site's lowest of its sort in r²SCAN, even where the defect would sooner ionise. A site has no value where none of that sort was converged, and may have none where its search suggests a lower one, so those that have one needn't be typical. Nor has it one in a method in which the hop is shallow, with a filled level at its start or a counted saddle over the conduction edge or within 0.3 eV of it. Of a site's hops that end with the same sort of bonds among anions, only the lowest counts, and none does where a lower way was left unjoined. Two sites that lead to one form and hop count once. Each quantity is over the sites that have it in all the methods shown, if there are at least four, and a method that lacks over a fifth of its sites isn't shown. Any groups are by the metals about the defect's anion at the start.", "film's_making": "The film is modelled by 7 cubic, periodic and stoichiometric cells of 162 atoms, with no surface and no hydrogen of their own. A learned potential cooled each from a melt, at 10 K/ps from 1,900 to 700 K, at no pressure. 1 more of this film's cells was dropped for beginning to crystallise. r²SCAN relaxed the cells to zero pressure, though a cube keeps a shear stress of about 1 GPa, and aged them: it put a vacancy (neutral, and +2) or a proton at each O, or a hydride beside each metal atom, relaxed, undid that and relaxed again, and kept any form that was over 0.04 eV lower with no O–O or metal–metal bond. A wider search can still find lower ones. A sputtered or ALD film isn't made so, and its structure may differ.", "known_errors": {"hops": "At 14 sites of seven such defects in two compositions, r²SCAN's search was repeated with about twice the starts and paths. Two, of F and Cl in an O's place, found lower starts and hadn't ended. Of the others' 14 lowest barriers, eight stayed within 0.05 eV, and six fell, by 3 to 23%, so a lower hop is often missed. Converged again in cells four times as large, in r²SCAN at the lower cutoff, 13 barriers moved by 0.06 eV (root mean square; 4% of their mean), and one of them by about 20%. Another, which moves 26 atoms, didn't converge there. At the same structures, 94 r²SCAN barriers, none of them O₂'s, differed in VASP by 0.05 eV (root mean square; 4% of their mean), and the oxide ion's by 9%. Against the RPA at the same structures, 131 barriers of F, Cl, N₂ and the oxide ion differed by 8% in r²SCAN, 4% in HSE06, 5% in DD-PBE0 and 14% in HISS (root mean squares, over their mean of 1.3 eV). These defects' prefactors weren't tested, and nor was the harmonic approximation."}, "lab_check": {"hops": "We know of no measured barrier or rate that is surely this defect's, so these values are unchecked."}, "density_g/cm³": 6.14, "sites": "7 in 7 cells, each an O that was chosen at random, apart from its cell's others", "sites_at_which_a_hop_was_found,_by_charge": {"−1": 7}, "the barrier of the lowest hop found at charge −1 (Cl moves to another place), in eV": {"sites": 6, "mean": {"r²SCAN": 1.55, "HSE06": 1.57, "DD-PBE0": 1.58, "HISS": 1.59, "HSE06, relaxed": 1.57}, "standard_deviation": {"r²SCAN": 0.56, "HSE06": 0.52, "DD-PBE0": 0.52, "HISS": 0.52, "HSE06, relaxed": 0.52}, "least": {"r²SCAN": 0.76, "HSE06": 0.91, "DD-PBE0": 0.91, "HISS": 0.89, "HSE06, relaxed": 0.91}, "most": {"r²SCAN": 2.05, "HSE06": 2.11, "DD-PBE0": 2.12, "HISS": 2.25, "HSE06, relaxed": 2.09}}, "log10 of the rate per second of the lowest hop found at charge −1 (Cl moves to another place), at 100 °C": {"sites": 6, "mean": {"r²SCAN": -8.0, "HSE06": -8.3, "DD-PBE0": -8.4, "HISS": -8.6, "HSE06, relaxed": -8.3}, "standard_deviation": {"r²SCAN": 7.5, "HSE06": 7.0, "DD-PBE0": 7.0, "HISS": 7.1, "HSE06, relaxed": 6.9}}, "log10 of the rate per second of the lowest hop found at charge −1 (Cl moves to another place), at 250 °C": {"sites": 6, "mean": {"r²SCAN": -1.9, "HSE06": -2.2, "DD-PBE0": -2.2, "HISS": -2.4, "HSE06, relaxed": -2.1}, "standard_deviation": {"r²SCAN": 5.3, "HSE06": 4.9, "DD-PBE0": 4.9, "HISS": 5.0, "HSE06, relaxed": 4.9}}, "log10 of the rate per second of the lowest hop found at charge −1 (Cl moves to another place), at 400 °C": {"sites": 6, "mean": {"r²SCAN": 1.4, "HSE06": 1.2, "DD-PBE0": 1.2, "HISS": 1.1, "HSE06, relaxed": 1.3}, "standard_deviation": {"r²SCAN": 4.1, "HSE06": 3.8, "DD-PBE0": 3.8, "HISS": 3.8, "HSE06, relaxed": 3.8}}}